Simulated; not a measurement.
{"series": "The (411) twin boundary in C11b crystals", "what_changes": "the crystal", "about": "These values are gathered from the members' own records, and the series may have further members that aren't given here. A pair of members is compared in the methods that have both. The methods disagree on it if two put it in opposite orders, each by more than any stated margin, and it's otherwise too close to tell if one is within that margin. Signs are counted likewise. A percentage is null where the mean size is within the margin. Agreement between methods doesn't show that they're right.", "quantities": [{"quantity": "the boundary's energy, in J/m²"}, {"quantity": "the work of separation, in J/m²"}, {"quantity": "the excess volume, in Å³/Å²", "methods_and_checks": ["DFT at 0 K in the DFT code, on the lowest form that a search with potentials found, but for any that was set aside. r²SCAN relaxed it, and PBEsol and RPBE are single points, scaled to their own bulk volumes. The boundary has the crystal's own composition. The parted faces keep the boundary's repeat, with no larger reconstruction, and may keep part of the boundary. A larger repeat or a further search may find a weaker cut. Our energies of conducting compounds' boundaries have no lab check, as we found no usable measurement."], "members": [{"member": "MoSi2", "r²SCAN": 0.23}, {"member": "WSi2", "r²SCAN": 0.22}]}]}